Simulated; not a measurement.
{"subject": "Diffusion of P in place of Si, with one Si vacancy, along the (114)[1-10] symmetric tilt boundary of MoSi2 (C11b)", "series": ["Vacancies, alone or with a guest, diffusing along the (114)[1-10] symmetric tilt boundary of MoSi2 (C11b), in which the moving element changes", "Diffusion of P in place of Si, with one Si vacancy, along grain boundaries of MoSi2 (C11b), in which the boundary changes"], "method": "Plane-wave PAW r²SCAN, at a cutoff of 450 eV, with no spin–orbit coupling, zero-point energy, tunnelling or entropy. The periodic cell has 144 sites and one defect, 9.1 Å from its images. Its size is fixed, as are the atoms at its second boundary, 12.0 Å away. The perfect crystal's cell has 81 sites, and meshes that are about as dense. The perfect crystal's lowest form was also relaxed in r²SCAN in a cell of 432 sites. That changes its lowest energy by -0.36 eV in r²SCAN, -0.28 eV in PBEsol and -0.29 eV in RPBE, and the segregation energies count from there. The perfect crystal's barriers are still the smaller cell's. A learned potential proposed the defect's forms and the hops between them, some of several atoms at once, within about 4.5 Å of the boundary. An optimiser of ours then relaxed on r²SCAN's forces the forms that might be lowest, and the forms and saddles of the lowest routes, aiming at 0.03 eV/Å, on 4 k-points and with a Gaussian smearing of 0.25 eV. Those runs had no spin. It passed by those of the host's hops that the potential, corrected by the case's DFT results, put about 0.3 eV or more under their route's top. Hops in which atoms pass from site to site in a ring round the cell, or that take an antisite about half its width from the rest of the defect, were left out. Each relaxed hop was traced from end to end, in steps that move no atom by more than about 1 Å, so a short one may have no points but its ends and its top. No frequencies were calculated. Each energy is a single point on 29 k-points, with a search for lower electronic states, extrapolated from a smearing of 0.15 eV. There the program solves a few k-points and interpolates to the rest, and the search's trials take a coarser mesh. The other methods are such single points on r²SCAN's deciding structures, on 29 k-points, scaled to their own volume of MoSi2: PBEsol (300 eV, lengths × 0.9978) and RPBE (300 eV, lengths × 1.0101). Lengths, charges and moments are r²SCAN's. A route is a chain of hops that carries P on without end, at least partly along the named direction, and its migration barrier is its highest point over that defect's lowest form. A guest and its vacancy or extra atom travel together, within about half the cell's width, so routes on which they part are left out. Of the host's atoms only Si was sent from site to site, so forms and routes with antisites weren't sought, though any that turned up count. They could raise or lower the barrier. Each migration barrier counts from the lowest state in its own cell, so where the boundary binds the mover it can have a higher one than the crystal and still carry more.", "known_errors": "In random cases without a gap, a second search, twice as hard and on another potential, changed the easiest direction's value by 0.03 eV on average (2% of the mean value), and by over 0.1 eV in 4 of 32, and the other direction's by 0.02 eV on average (1% of the mean value), and by over 0.1 eV in 3 of 32. In tests, mostly of metals' grain boundaries, a new search in a cell of about twice the area changed the easiest direction's value by 0.15 eV on average (8% of the mean value), and by over 0.1 eV in 7 of 12, and the other direction's by 0.13 eV on average (6% of the mean value), and by over 0.1 eV in 3 of 11. One ordered boundary or interface at 0 K isn't a real one, which is more disordered and has many routes. In MoSi2 and WSi2 a defect's energy can converge slowly with the cell's size. So a weak binding's sign may differ at a lower coverage. ", "lab_check": "Too few measurements could be compared to pass or fail our migration barriers in conducting compounds. The mean error of r²SCAN was 1.56 eV for 3 loosely measured activation energies of guests in films of TiN (205% of their size, with all of ours too high). Such measurements disagree widely, and a film may have open gaps between its grains.", "clean_boundary": {"method": "r²SCAN", "crystal": "C11b", "disorientation_deg": 81.73, "energy_J_m2": 1.927, "excess_volume_A": 0.18, "work_of_separation_J_m2": 3.55, "roomiest_hole_radius_A": 2.0, "roomiest_hole_radius_in_the_bulk_A": 1.73, "repeat_in_coincidence_cells": 1, "found_by": "A search of 1,201 trials on interatomic potentials, ranked by the learned PET-MAD, varied the grains' slide, the boundary's number of atoms and its repeat, at the crystal's composition. r²SCAN relaxed the lowest candidates, and this is the lowest of those that ended soundly, or the simplest that ties with it."}, "in_the_perfect_crystal": [{"defect": "P in place of Si, with one Si vacancy", "searched": {"PET-MAD": {"starts": 42, "forms": 12, "paths": 32}, "r²SCAN": {"forms": 6, "paths": 5}}, "forms": [{"form": "A", "P": {"neighbours_A": {"Mo": [2.52, 2.52, 2.52, 2.52, 2.79], "Si": [2.74, 2.74, 2.74, 2.74, 3.22, 3.22, 3.22, 3.22]}, "next_atom_beyond_those_A": 3.94, "Voronoi_volume_A3": 15.0, "from_the_nearest_Si_site_A": 0.2, "Bader_charge_e": -0.76}, "emptiest_Si_site_before_it_was_emptied": {"neighbours_A": {"Si": [2.58, 2.63, 2.63, 2.63, 2.63, 3.2, 3.2, 3.2, 3.2], "Mo": [2.6, 2.6, 2.6, 2.6, 2.62]}, "next_atom_beyond_those_A": 4.11, "Voronoi_volume_A3": 13.4}, "nearest_atom_to_that_site_now_A": 2.37, "P_to_that_A": 2.37, "over_the_lowest_form_eV": {"r²SCAN": 0.0}}, {"form": "B", "P": {"neighbours_A": {"Mo": [2.5, 2.59, 2.59, 2.62, 2.68], "Si": [2.62, 2.62, 2.62, 2.75, 3.06, 3.06, 3.3, 3.3]}, "next_atom_beyond_those_A": 4.05, "Voronoi_volume_A3": 14.7, "from_the_nearest_Si_site_A": 0.12, "Bader_charge_e": -0.73}, "emptiest_Si_site_before_it_was_emptied": {"neighbours_A": {"Si": [2.58, 2.63, 2.63, 2.63, 2.63, 3.2, 3.2, 3.2, 3.2], "Mo": [2.6, 2.6, 2.6, 2.6, 2.62]}, "next_atom_beyond_those_A": 4.11, "Voronoi_volume_A3": 13.4}, "nearest_atom_to_that_site_now_A": 2.45, "P_to_that_A": 2.52, "over_the_lowest_form_eV": {"r²SCAN": 0.2}}, {"form": "C", "P": {"neighbours_A": {"Mo": [2.52, 2.56, 2.56, 2.56, 2.62], "Si": [2.59, 2.67, 2.67, 2.67, 2.78, 3.22, 3.22, 3.23, 3.23]}, "next_atom_beyond_those_A": 4.09, "Voronoi_volume_A3": 13.5, "from_the_nearest_Si_site_A": 0.02, "Bader_charge_e": -0.75}, "emptiest_Si_site_before_it_was_emptied": {"neighbours_A": {"Si": [2.58, 2.63, 2.63, 2.63, 2.63, 3.2, 3.2, 3.2, 3.2], "Mo": [2.6, 2.6, 2.6, 2.6, 2.62]}, "next_atom_beyond_those_A": 4.11, "Voronoi_volume_A3": 13.4}, "nearest_atom_to_that_site_now_A": 2.44, "P_to_that_A": 4.53, "over_the_lowest_form_eV": {"r²SCAN": 0.26}}, {"form": "D", "P": {"neighbours_A": {"Mo": [2.55, 2.55, 2.57, 2.57, 2.62], "Si": [2.59, 2.67, 2.67, 2.7, 2.7]}, "next_atom_beyond_those_A": 3.19, "Voronoi_volume_A3": 13.5, "from_the_nearest_Si_site_A": 0.03, "Bader_charge_e": -0.76}, "emptiest_Si_site_before_it_was_emptied": {"neighbours_A": {"Si": [2.58, 2.63, 2.63, 2.63, 2.63, 3.2, 3.2, 3.2, 3.2], "Mo": [2.6, 2.6, 2.6, 2.6, 2.62]}, "next_atom_beyond_those_A": 4.11, "Voronoi_volume_A3": 13.4}, "nearest_atom_to_that_site_now_A": 2.46, "P_to_that_A": 5.24, "over_the_lowest_form_eV": {"r²SCAN": 0.28}}, {"form": "E", "P": {"neighbours_A": {"Si": [2.33, 2.33], "Mo": [2.37, 2.37]}, "next_atom_beyond_those_A": 2.8, "Voronoi_volume_A3": 16.2, "from_the_nearest_Si_site_A": 1.42, "Bader_charge_e": -0.96}, "emptiest_Si_site_before_it_was_emptied": {"neighbours_A": {"Si": [2.58, 2.63, 2.63, 2.63, 2.63, 3.2, 3.2, 3.2, 3.2], "Mo": [2.6, 2.6, 2.6, 2.6, 2.62]}, "next_atom_beyond_those_A": 4.11, "Voronoi_volume_A3": 13.4}, "nearest_atom_to_that_site_now_A": 1.43, "P_to_that_A": 1.43, "over_the_lowest_form_eV": {"r²SCAN": 0.72}}], "main_hops": [{"hop": 1, "between_forms": ["B", "E"], "atoms_that_move_A": [["P", 1.32]], "P_at_the_top": {"neighbours_A": {"Mo": [2.33, 2.38, 2.66], "Si": [2.36, 2.48, 2.86]}, "next_atom_beyond_those_A": 2.99, "Voronoi_volume_A3": 16.2, "Bader_charge_e": -0.74}, "top_over_its_two_ends_eV": {"r²SCAN": [0.56, 0.04]}, "top_over_the_lowest_form_eV": {"r²SCAN": 0.76}}, {"hop": 2, "between_forms": ["B", "C"], "atoms_that_move_A": [["Si", 2.29]], "Si_at_the_top": {"neighbours_A": {"Mo": [2.36, 2.36], "Si": [2.55, 2.56, 2.65, 2.65]}, "next_atom_beyond_those_A": 3.15, "Voronoi_volume_A3": 16.5, "Bader_charge_e": 0.09}, "top_over_its_two_ends_eV": {"r²SCAN": [0.57, 0.5]}, "top_over_the_lowest_form_eV": {"r²SCAN": 0.76}}, {"hop": 3, "between_forms": ["D", "one that isn't listed"], "atoms_that_move_A": [["Si", 2.33]], "Si_at_the_top": {"neighbours_A": {"Mo": [2.36, 2.36], "Si": [2.55, 2.55, 2.63, 2.65]}, "next_atom_beyond_those_A": 3.15, "Voronoi_volume_A3": 16.4, "Bader_charge_e": 0.09}, "top_over_the_lowest_form_eV": {"r²SCAN": 0.82}}, {"hop": 4, "between_forms": ["D", "C"], "atoms_that_move_A": [["Si", 2.34]], "Si_at_the_top": {"neighbours_A": {"Mo": [2.36, 2.37], "Si": [2.48, 2.48, 2.7, 2.72]}, "next_atom_beyond_those_A": 3.06, "Voronoi_volume_A3": 16.4, "Bader_charge_e": 0.07}, "top_over_its_two_ends_eV": {"r²SCAN": [0.57, 0.59]}, "top_over_the_lowest_form_eV": {"r²SCAN": 0.86}}], "lowest_route_in_any_direction": {"hops_in_a_repeat": 16, "repeat_A": 3.2, "highest_hop": 4, "migration_barrier_eV": {"r²SCAN": 0.86, "PBEsol": 0.82, "RPBE": 0.77}}}], "at_the_boundary": [{"defect": "P in place of Si, with one Si vacancy", "searched": {"PET-MAD": {"starts": 292, "forms": 295, "paths": 495}, "r²SCAN": {"forms": 76, "paths": 24, "further_tops_looked_at": 18}}, "forms": [{"form": "A", "P": {"height_A": 0.65, "neighbours_A": {"Si": [2.27], "Mo": [2.37, 2.39, 2.45]}, "next_atom_beyond_those_A": 2.86, "Voronoi_volume_A3": 15.3, "from_the_nearest_Si_site_A": 0.43, "Bader_charge_e": -0.93}, "emptiest_Si_site_before_it_was_emptied": {"height_A": 0.24, "neighbours_A": {"Si": [2.28, 2.34, 2.5, 2.51, 2.7], "Mo": [2.46, 2.52, 2.66]}, "next_atom_beyond_those_A": 2.99, "Voronoi_volume_A3": 13.2}, "nearest_atom_to_that_site_now_A": 2.0, "P_to_that_A": 2.68, "over_the_lowest_form_eV": {"r²SCAN": 0.0}}, {"form": "B", "P": {"height_A": 0.32, "neighbours_A": {"Si": [2.27], "Mo": [2.38, 2.42, 2.43]}, "next_atom_beyond_those_A": 2.78, "Voronoi_volume_A3": 15.4, "from_the_nearest_Si_site_A": 1.16, "Bader_charge_e": -0.91}, "emptiest_Si_site_before_it_was_emptied": {"height_A": 0.24, "neighbours_A": {"Si": [2.28, 2.34, 2.5, 2.51, 2.7], "Mo": [2.46, 2.52, 2.66]}, "next_atom_beyond_those_A": 2.99, "Voronoi_volume_A3": 13.2}, "nearest_atom_to_that_site_now_A": 1.69, "P_to_that_A": 3.81, "host_atoms_well_off_their_sites": 1, "over_the_lowest_form_eV": {"r²SCAN": 0.0}}, {"form": "C", "P": {"height_A": 0.95, "neighbours_A": {"Mo": [2.48, 2.55, 2.6, 2.71, 2.77], "Si": [2.6, 2.79]}, "next_atom_beyond_those_A": 3.21, "Voronoi_volume_A3": 17.1, "from_the_nearest_Si_site_A": 0.23, "Bader_charge_e": -0.77}, "emptiest_Si_site_before_it_was_emptied": {"height_A": 0.24, "neighbours_A": {"Si": [2.28, 2.34, 2.5, 2.51, 2.7], "Mo": [2.46, 2.52, 2.66]}, "next_atom_beyond_those_A": 2.99, "Voronoi_volume_A3": 13.2}, "nearest_atom_to_that_site_now_A": 2.07, "P_to_that_A": 2.1, "over_the_lowest_form_eV": {"r²SCAN": 0.09}}, {"form": "D", "P": {"height_A": 4.04, "neighbours_A": {"Mo": [2.53, 2.54, 2.55, 2.57, 2.59], "Si": [2.6, 2.64, 2.64, 2.7, 2.71, 3.16, 3.19, 3.21, 3.29]}, "next_atom_beyond_those_A": 4.08, "Voronoi_volume_A3": 13.3, "from_the_nearest_Si_site_A": 0.04, "Bader_charge_e": -0.74}, "emptiest_Si_site_before_it_was_emptied": {"height_A": 0.24, "neighbours_A": {"Si": [2.28, 2.34, 2.5, 2.51, 2.7], "Mo": [2.46, 2.52, 2.66]}, "next_atom_beyond_those_A": 2.99, "Voronoi_volume_A3": 13.2}, "nearest_atom_to_that_site_now_A": 1.65, "P_to_that_A": 4.8, "host_atoms_well_off_their_sites": 1, "over_the_lowest_form_eV": {"r²SCAN": 0.39}}, {"form": "E", "P": {"height_A": 0.17, "neighbours_A": {"Si": [2.29, 2.35, 2.37, 2.82, 2.88], "Mo": [2.4, 2.5, 2.61]}, "next_atom_beyond_those_A": 3.08, "Voronoi_volume_A3": 13.6, "from_the_nearest_Si_site_A": 0.47, "Bader_charge_e": -1.24}, "emptiest_Si_site_before_it_was_emptied": {"height_A": 0.73, "neighbours_A": {"Si": [2.39, 2.44, 2.5, 2.51, 2.86, 2.94], "Mo": [2.47, 2.6, 2.6, 2.69]}, "next_atom_beyond_those_A": 3.25, "Voronoi_volume_A3": 13.4}, "nearest_atom_to_that_site_now_A": 1.58, "P_to_that_A": 3.72, "host_atoms_well_off_their_sites": 1, "over_the_lowest_form_eV": {"r²SCAN": 0.51}}, {"form": "F", "P": {"height_A": 1.39, "neighbours_A": {"Si": [2.31, 2.39, 2.84, 2.87, 2.96], "Mo": [2.4, 2.49, 2.79, 2.8]}, "next_atom_beyond_those_A": 3.38, "Voronoi_volume_A3": 15.3, "from_the_nearest_Si_site_A": 1.24, "Bader_charge_e": -0.95}, "emptiest_Si_site_before_it_was_emptied": {"height_A": 1.69, "neighbours_A": {"Si": [2.34, 2.44, 2.52, 2.68, 2.86], "Mo": [2.53, 2.54, 2.61, 2.64, 2.71]}, "next_atom_beyond_those_A": 3.18, "Voronoi_volume_A3": 13.1}, "nearest_atom_to_that_site_now_A": 1.33, "P_to_that_A": 1.33, "over_the_lowest_form_eV": {"r²SCAN": 1.09}}, {"form": "G", "P": {"height_A": 0.76, "neighbours_A": {"Si": [2.4, 2.49, 2.56, 2.81], "Mo": [2.46, 2.57, 2.58, 2.76]}, "next_atom_beyond_those_A": 3.05, "Voronoi_volume_A3": 15.1, "from_the_nearest_Si_site_A": 0.23, "Bader_charge_e": -0.85}, "emptiest_Si_site_before_it_was_emptied": {"height_A": 1.69, "neighbours_A": {"Si": [2.34, 2.44, 2.52, 2.68, 2.86], "Mo": [2.53, 2.54, 2.61, 2.64, 2.71]}, "next_atom_beyond_those_A": 3.18, "Voronoi_volume_A3": 13.1}, "nearest_atom_to_that_site_now_A": 1.92, "P_to_that_A": 2.23, "over_the_lowest_form_eV": {"r²SCAN": 1.09}}, {"form": "H", "P": {"height_A": 0.21, "neighbours_A": {"Si": [2.25, 2.28, 2.61], "Mo": [2.44, 2.57, 2.59]}, "next_atom_beyond_those_A": 2.94, "Voronoi_volume_A3": 14.9, "from_the_nearest_Si_site_A": 0.55, "Bader_charge_e": -1.16}, "emptiest_Si_site_before_it_was_emptied": {"height_A": 0.73, "neighbours_A": {"Si": [2.39, 2.44, 2.5, 2.51, 2.86, 2.94], "Mo": [2.47, 2.6, 2.6, 2.69]}, "next_atom_beyond_those_A": 3.25, "Voronoi_volume_A3": 13.4}, "nearest_atom_to_that_site_now_A": 1.76, "P_to_that_A": 2.1, "host_atoms_well_off_their_sites": 1, "over_the_lowest_form_eV": {"r²SCAN": 1.32}}, {"form": "I", "P": {"height_A": 4.05, "neighbours_A": {"Mo": [2.5, 2.55, 2.61, 2.64, 2.68], "Si": [2.5, 2.57, 2.64, 2.77, 3.02, 3.1]}, "next_atom_beyond_those_A": 3.27, "Voronoi_volume_A3": 14.5, "from_the_nearest_Si_site_A": 0.13, "Bader_charge_e": -0.74}, "emptiest_Si_site_before_it_was_emptied": {"height_A": 3.01, "neighbours_A": {"Mo": [2.57, 2.6, 2.61, 2.63, 2.68], "Si": [2.57, 2.63, 2.63, 2.63, 2.64, 3.11, 3.15, 3.18, 3.2]}, "next_atom_beyond_those_A": 4.08, "Voronoi_volume_A3": 13.4}, "nearest_atom_to_that_site_now_A": 2.26, "P_to_that_A": 2.51, "over_the_lowest_form_eV": {"r²SCAN": 2.18}}, {"form": "J", "P": {"height_A": 3.02, "neighbours_A": {"Mo": [2.54, 2.55, 2.58, 2.66, 2.69], "Si": [2.6, 2.64, 2.65, 2.76, 2.91, 3.04, 3.24, 3.26]}, "next_atom_beyond_those_A": 4.01, "Voronoi_volume_A3": 14.5, "from_the_nearest_Si_site_A": 0.11, "Bader_charge_e": -0.74}, "emptiest_Si_site_before_it_was_emptied": {"height_A": 4.05, "neighbours_A": {"Si": [2.54, 2.58, 2.59, 2.63, 2.64, 3.18, 3.18, 3.19, 3.24], "Mo": [2.56, 2.6, 2.6, 2.61, 2.63]}, "next_atom_beyond_those_A": 4.1, "Voronoi_volume_A3": 13.2}, "nearest_atom_to_that_site_now_A": 2.24, "P_to_that_A": 2.55, "over_the_lowest_form_eV": {"r²SCAN": 2.18}}, {"form": "K", "P": {"height_A": 3.88, "neighbours_A": {"Si": [2.29, 2.31], "Mo": [2.39, 2.4]}, "next_atom_beyond_those_A": 2.76, "Voronoi_volume_A3": 15.8, "from_the_nearest_Si_site_A": 1.43, "Bader_charge_e": -1.04}, "emptiest_Si_site_before_it_was_emptied": {"height_A": 4.05, "neighbours_A": {"Si": [2.54, 2.58, 2.59, 2.63, 2.64, 3.18, 3.18, 3.19, 3.24], "Mo": [2.56, 2.6, 2.6, 2.61, 2.63]}, "next_atom_beyond_those_A": 4.1, "Voronoi_volume_A3": 13.2}, "nearest_atom_to_that_site_now_A": 1.44, "P_to_that_A": 1.44, "over_the_lowest_form_eV": {"r²SCAN": 2.59}}], "main_hops": [{"hop": 1, "between_forms": ["G", "F"], "atoms_that_move_A": [["P", 1.03]], "P_at_the_top": {"height_A": 1.02, "neighbours_A": {"Si": [2.42, 2.5, 2.58, 2.69], "Mo": [2.47, 2.47, 2.53]}, "next_atom_beyond_those_A": 3.06, "Voronoi_volume_A3": 15.3, "Bader_charge_e": -0.77}, "top_over_its_two_ends_eV": {"r²SCAN": [0.07, 0.07]}, "top_over_the_lowest_form_eV": {"r²SCAN": 1.16}}, {"hop": 2, "between_forms": ["H", "E"], "atoms_that_move_A": [["Si", 1.86], ["Si", 1.69], ["Si", 0.89]], "Si_at_the_top": {"height_A": 1.28, "neighbours_A": {"Si": [2.24, 2.51], "P": [2.24], "Mo": [2.37, 2.4, 2.43]}, "next_atom_beyond_those_A": 2.84, "Voronoi_volume_A3": 13.5, "Bader_charge_e": 0.11}, "top_over_its_two_ends_eV": {"r²SCAN": [0.34, 1.15]}, "top_over_the_lowest_form_eV": {"r²SCAN": 1.66}}, {"hop": 3, "between_forms": ["K", "J"], "atoms_that_move_A": [["P", 1.34]], "P_at_the_top": {"height_A": 3.54, "neighbours_A": {"Si": [2.36, 2.51], "Mo": [2.37, 2.42, 2.56]}, "next_atom_beyond_those_A": 2.83, "Voronoi_volume_A3": 15.7, "Bader_charge_e": -0.71}, "top_over_its_two_ends_eV": {"r²SCAN": [0.13, 0.55]}, "top_over_the_lowest_form_eV": {"r²SCAN": 2.72}}, {"hop": 4, "between_forms": ["one that isn't listed", "one that isn't listed"], "atoms_that_move_A": [["Si", 2.52], ["Si", 2.35], ["Si", 0.94]], "Si_at_the_top": {"height_A": 2.76, "neighbours_A": {"Mo": [2.36, 2.44], "Si": [2.41, 2.47]}, "next_atom_beyond_those_A": 2.77, "Voronoi_volume_A3": 15.9, "Bader_charge_e": 0.1}, "top_over_the_lowest_form_eV": {"r²SCAN": 2.76}}, {"hop": 5, "between_forms": ["I", "D"], "atoms_that_move_A": [["Si", 2.52], ["Si", 2.33], ["Si", 1.01]], "Si_at_the_top": {"height_A": 2.74, "neighbours_A": {"Mo": [2.36, 2.43, 2.9], "Si": [2.42, 2.48, 2.72, 2.86], "P": [2.85]}, "next_atom_beyond_those_A": 3.13, "Voronoi_volume_A3": 15.8, "Bader_charge_e": 0.1}, "top_over_its_two_ends_eV": {"r²SCAN": [0.62, 2.41]}, "top_over_the_lowest_form_eV": {"r²SCAN": 2.8}}], "lowest_route_along_[1-10]": {"hops_in_a_repeat": 13, "repeat_A": {"[1-10]": 4.53, "[22-1]": 0.0}, "highest_hop": 2, "migration_barrier_eV": {"r²SCAN": 1.66, "PBEsol": 1.74, "RPBE": 1.59}}, "lowest_route_along_[22-1]": {"hops_in_a_repeat": 29, "repeat_A": {"[1-10]": 2.26, "[22-1]": 5.98}, "highest_hop": 5, "migration_barrier_eV": {"r²SCAN": 2.8, "PBEsol": 2.77, "RPBE": 2.62}}}], "result": {"in the perfect crystal": {"migration_barrier_eV": {"r²SCAN": 0.86, "PBEsol": 0.82, "RPBE": 0.77}}, "along [1-10]": {"migration_barrier_eV": {"r²SCAN": 1.66, "PBEsol": 1.74, "RPBE": 1.59}}, "along [22-1]": {"migration_barrier_eV": {"r²SCAN": 2.8, "PBEsol": 2.77, "RPBE": 2.62}}, "segregation_energy_eV_negative_if_bound": {"r²SCAN": -1.99, "PBEsol": -2.09, "RPBE": -1.92}, "easiest_top_over_the_lowest_state_in_the_perfect_crystal_eV": {"r²SCAN": -0.33, "PBEsol": -0.35, "RPBE": -0.33}, "easiest_direction_less_the_perfect_crystal_eV": {"r²SCAN": 0.8, "PBEsol": 0.91, "RPBE": 0.82}, "agreement": "The methods agree on the sign. In r²SCAN, PBEsol and RPBE the migration barrier is higher along the boundary. They span 0.11 eV, or 12% of the largest.", "with_the_segregation_energy_counted": {"about": "That difference plus the segregation energy is the change in the activation energy of the flux that this defect carries, while it's dilute and in equilibrium with the perfect crystal. A strongly bound one soon fills its sites, and then gains less. Another defect may carry more.", "easiest_direction_less_the_perfect_crystal_eV": {"r²SCAN": -1.19, "PBEsol": -1.18, "RPBE": -1.09}, "agreement": "The methods agree on the sign. In r²SCAN, PBEsol and RPBE that flux has a lower activation energy along the boundary. They span 0.10 eV, or 8% of the largest."}, "log10_rates": {"about": "The common logarithm of (kT/h) exp(−E/kT), per second, with that migration barrier as E. The prefactor is assumed, and entropies and correlation are left out, so it may be off by a few powers of ten. It's for a defect that is already there.", "at_100_C": {"easiest direction": {"r²SCAN": -9.5, "PBEsol": -10.6, "RPBE": -8.6, "spread": 2.0}, "perfect crystal": {"r²SCAN": 1.3, "PBEsol": 1.8, "RPBE": 2.5, "spread": 1.2}}, "at_400_C": {"easiest direction": {"r²SCAN": 0.7, "PBEsol": 0.1, "RPBE": 1.2, "spread": 1.1}, "perfect crystal": {"r²SCAN": 6.7, "PBEsol": 7.0, "RPBE": 7.4, "spread": 0.7}}}}, "structures": {"of": "P in place of Si, with one Si vacancy, at the boundary, relaxed in r²SCAN", "cell_A": [[6.792, -5.9819, 0.0], [6.792, 5.9819, 0.0], [0.0, 0.0, 24.0344]], "boundary_at_z_A": 12.02, "symbols": "Mo Mo Mo Mo Mo Mo Si Si Si Si Si Si Si Si Si Si Si Si Si Si Si Si Si Si Mo Mo Mo Mo Mo Mo Mo Mo Mo Mo Mo Mo Mo Mo Mo Mo Mo Mo Mo Mo Mo Mo Mo Mo Mo Mo Mo Mo Mo Mo Mo Mo Mo Mo Mo Mo Mo Mo Mo Mo Mo Mo Si Si Si Si Si Si Si Si Si Si Si Si Si Si Si Si Si Si Si Si Si Si Si Si Si Si Si Si Si Si Si Si Si Si Si Si Si Si Si Si Si Si Si Si Si Si Si Si Si Si Si Si Si Si Si Si Si Si Si Si Si Si Si Si Si Si Si Si Si Si Si Si Si Si Si Si P", "lowest_form_A": [[0.06, 5.03, 0.49], [-0.24, 0.86, 22.92], [4.58, 5.03, 0.49], [4.29, 0.86, 22.92], [9.11, 5.03, 0.49], [8.82, 0.86, 22.92], [0.8, 2.63, 0.24], [2.66, 1.52, 0.98], [2.45, 4.25, 1.65], [2.05, 0.12, 22.04], [-0.24, 3.44, 22.35], [2.27, 4.42, 23.31], [5.33, 2.63, 0.24], [7.18, 1.52, 0.98], [6.98, 4.25, 1.65], [6.58, 0.12, 22.04], [4.29, 3.44, 22.35], [6.79, 4.42, 23.31], [9.86, 2.63, 0.24], [11.71, 1.52, 0.98], [11.51, 4.25, 1.65], [11.11, 0.12, 22.04], [8.82, 3.44, 22.35], [11.32, 4.42, 23.31], [0.23, 0.78, 2.06], [2.45, 2.51, 3.52], [0.18, 4.21, 5.0], [-2.09, 5.93, 6.48], [2.42, 1.65, 7.98], [0.13, 3.36, 9.43], [2.44, 5.13, 10.95], [2.19, 0.98, 12.51], [2.12, 5.23, 14.09], [-0.16, 3.45, 15.56], [2.1, 1.76, 17.0], [4.35, 0.05, 18.48], [-0.19, 4.33, 19.98], [2.08, 2.63, 21.42], [4.76, 0.78, 2.06], [6.98, 2.51, 3.52], [4.71, 4.21, 5.0], [2.44, 5.93, 6.48], [6.95, 1.64, 7.97], [4.68, 3.35, 9.43], [7.01, 5.1, 10.95], [6.73, 0.84, 12.51], [6.64, 5.16, 14.05], [4.37, 3.46, 15.52], [6.63, 1.76, 17.0], [8.88, 0.05, 18.49], [4.34, 4.34, 19.98], [6.6, 2.63, 21.42], [9.29, 0.78, 2.06], [11.5, 2.51, 3.52], [9.24, 4.21, 4.99], [6.96, 5.93, 6.48], [11.48, 1.65, 8.0], [9.19, 3.34, 9.38], [11.43, 5.12, 10.91], [11.28, 0.88, 12.52], [11.16, 5.22, 14.06], [8.9, 3.48, 15.48], [11.15, 1.76, 17.0], [13.41, 0.05, 18.48], [8.87, 4.34, 19.98], [11.13, 2.63, 21.42], [0.16, 3.34, 2.56], [0.2, 5.93, 3.02], [2.45, 5.08, 4.06], [0.18, 1.65, 4.5], [2.44, 0.79, 5.52], [2.44, 3.36, 5.99], [0.16, 2.52, 7.02], [0.16, 5.08, 7.49], [2.42, 4.23, 8.5], [0.15, 0.79, 8.93], [0.13, 5.86, 10.02], [2.43, 2.58, 10.4], [-0.07, 1.57, 11.29], [1.34, 3.45, 12.37], [-0.19, 1.66, 13.7], [2.11, 2.65, 14.57], [2.06, 0.03, 15.0], [-0.17, 0.88, 16.07], [2.1, 4.33, 16.5], [-0.17, 5.19, 17.51], [-0.18, 2.63, 17.97], [2.08, 3.46, 19.01], [2.08, 0.89, 19.48], [-0.19, 1.74, 20.48], [2.06, 5.2, 20.92], [4.69, 3.35, 2.56], [4.73, 5.94, 3.02], [6.98, 5.08, 4.06], [4.71, 1.65, 4.5], [6.97, 0.78, 5.52], [6.97, 3.36, 5.98], [4.7, 2.52, 7.02], [4.69, 5.09, 7.49], [6.95, 4.24, 8.5], [4.69, 0.78, 8.92], [4.69, 5.87, 10.04], [7.01, 2.5, 10.34], [4.48, 1.57, 11.29], [6.01, 3.28, 12.3], [4.17, 4.47, 12.93], [4.35, 1.71, 13.68], [6.69, 2.59, 14.57], [6.65, 0.01, 15.02], [4.37, 0.89, 16.06], [6.63, 4.32, 16.49], [4.36, 5.19, 17.51], [4.35, 2.62, 17.98], [6.61, 3.46, 19.01], [6.61, 0.89, 19.48], [4.34, 1.74, 20.48], [6.59, 5.2, 20.92], [9.22, 3.34, 2.56], [9.26, 5.93, 3.02], [11.5, 5.08, 4.06], [9.23, 1.65, 4.5], [11.49, 0.79, 5.53], [11.49, 3.36, 5.99], [9.22, 2.51, 7.01], [9.22, 5.08, 7.47], [11.46, 4.22, 8.5], [9.22, 0.79, 8.94], [9.18, 5.87, 9.99], [11.39, 2.6, 10.52], [9.14, 1.66, 11.32], [11.18, 2.64, 14.48], [8.95, 4.43, 12.87], [8.98, 1.76, 13.6], [11.17, 0.02, 15.02], [8.9, 0.91, 16.04], [11.16, 4.32, 16.47], [8.89, 5.18, 17.5], [8.89, 2.62, 17.97], [11.14, 3.46, 19.01], [11.14, 0.9, 19.48], [8.87, 1.75, 20.48], [11.12, 5.2, 20.92], [-0.66, 4.46, 12.66]], "top_of_the_easiest_route_A": [[0.06, 5.03, 0.49], [-0.24, 0.86, 22.92], [4.58, 5.03, 0.49], [4.29, 0.86, 22.92], [9.11, 5.03, 0.49], [8.82, 0.86, 22.92], [0.8, 2.63, 0.24], [2.66, 1.52, 0.98], [2.45, 4.25, 1.65], [2.05, 0.12, 22.04], [-0.24, 3.44, 22.35], [2.27, 4.42, 23.31], [5.33, 2.63, 0.24], [7.18, 1.52, 0.98], [6.98, 4.25, 1.65], [6.58, 0.12, 22.04], [4.29, 3.44, 22.35], [6.79, 4.42, 23.31], [9.86, 2.63, 0.24], [11.71, 1.52, 0.98], [11.51, 4.25, 1.65], [11.11, 0.12, 22.04], [8.82, 3.44, 22.35], [11.32, 4.42, 23.31], [0.26, 0.78, 2.06], [2.48, 2.5, 3.52], [0.23, 4.21, 4.99], [-2.03, 5.92, 6.48], [2.48, 1.62, 7.95], [0.22, 3.4, 9.41], [2.52, 5.14, 10.95], [2.17, 0.97, 12.61], [2.0, 5.22, 14.09], [-0.21, 3.47, 15.5], [2.04, 1.77, 17.01], [4.31, 0.05, 18.48], [-0.21, 4.34, 19.98], [2.06, 2.63, 21.43], [4.78, 0.78, 2.06], [7.01, 2.5, 3.51], [4.76, 4.21, 4.99], [2.5, 5.92, 6.49], [7.03, 1.64, 7.96], [4.81, 3.38, 9.43], [7.07, 5.1, 10.92], [6.7, 0.93, 12.52], [6.51, 5.18, 14.06], [4.31, 3.47, 15.53], [6.57, 1.77, 17.01], [8.84, 0.05, 18.49], [4.32, 4.34, 19.98], [6.59, 2.63, 21.43], [9.31, 0.78, 2.06], [11.54, 2.51, 3.52], [9.29, 4.21, 5.0], [7.02, 5.91, 6.45], [11.55, 1.66, 7.97], [9.29, 3.35, 9.43], [11.62, 5.14, 10.94], [11.17, 0.94, 12.58], [11.08, 5.18, 14.05], [8.84, 3.47, 15.53], [11.1, 1.77, 17.01], [13.36, 0.06, 18.48], [8.84, 4.34, 19.98], [11.12, 2.63, 21.43], [0.18, 3.35, 2.56], [0.23, 5.93, 3.01], [2.49, 5.08, 4.06], [0.22, 1.65, 4.49], [2.49, 0.8, 5.54], [2.5, 3.36, 6.01], [0.25, 2.54, 7.0], [0.25, 5.09, 7.48], [2.54, 4.15, 8.59], [0.13, 0.69, 8.76], [0.22, 5.9, 10.02], [0.81, 1.48, 10.73], [-0.27, 4.39, 13.03], [-0.2, 1.71, 13.5], [2.04, 2.63, 14.57], [2.04, 0.04, 15.03], [-0.22, 0.92, 16.01], [2.05, 4.33, 16.5], [-0.22, 5.19, 17.51], [-0.22, 2.61, 17.98], [2.05, 3.46, 19.02], [2.05, 0.9, 19.48], [-0.21, 1.75, 20.48], [2.05, 5.2, 20.92], [4.71, 3.35, 2.56], [4.75, 5.93, 3.01], [7.02, 5.07, 4.04], [4.74, 1.65, 4.5], [7.02, 0.78, 5.51], [7.02, 3.35, 5.98], [4.74, 2.51, 7.02], [4.73, 5.07, 7.5], [7.02, 4.19, 8.47], [4.75, 0.82, 8.94], [4.76, 5.88, 10.1], [7.07, 2.52, 10.32], [4.25, 1.64, 11.21], [5.86, 3.31, 12.13], [4.13, 4.48, 13.07], [4.35, 1.7, 13.64], [6.59, 2.64, 14.55], [6.56, 0.05, 15.02], [4.3, 0.9, 16.05], [6.57, 4.34, 16.49], [4.31, 5.19, 17.52], [4.31, 2.62, 17.99], [6.57, 3.47, 19.02], [6.58, 0.9, 19.48], [4.32, 1.75, 20.49], [6.57, 5.2, 20.92], [9.24, 3.35, 2.56], [9.28, 5.94, 3.02], [11.54, 5.08, 4.06], [9.28, 1.65, 4.5], [11.54, 0.78, 5.51], [11.55, 3.36, 5.99], [9.29, 2.51, 7.01], [9.3, 5.07, 7.48], [11.57, 4.24, 8.52], [9.32, 0.75, 8.92], [9.36, 5.83, 10.0], [11.75, 2.46, 10.42], [9.04, 1.54, 11.29], [10.5, 3.33, 12.19], [8.66, 4.46, 13.01], [8.84, 1.72, 13.66], [11.14, 2.62, 14.56], [11.1, 0.06, 15.04], [8.83, 0.9, 16.06], [11.1, 4.33, 16.49], [8.84, 5.19, 17.52], [8.84, 2.62, 17.99], [11.1, 3.47, 19.02], [11.1, 0.9, 19.48], [8.84, 1.75, 20.49], [11.1, 5.2, 20.92], [1.41, 3.3, 11.92]]}, "run_times": ["search for forms and paths on the learned potential PET-MAD (143 atoms): 4,449 s on 16 vCPUs (AMD EPYC).", "r²SCAN relaxations of forms, paths and saddles in the DFT code, 20 runs (143 atoms): 10 to 193 s each on one H100.", "force constants on the learned potential PET-MAD, from which DFT's optimiser starts, 18 runs (143 atoms): 33 to 642 s each on 8 vCPUs (AMD EPYC, Intel Xeon).", "search for forms and paths on the learned potential PET-MAD, 20 runs (80 to 143 atoms): 3 to 954 s each on 8 vCPUs (AMD EPYC, Intel Xeon).", "r²SCAN single point, with a search for lower electronic states, in the DFT code, 18 runs (143 to 432 atoms): 26 to 69 s each on one H100.", "PBEsol stresses of the perfect crystal, for its lattice, in the DFT code (3 atoms): 20 s on 16 vCPUs (AMD EPYC).", "PBEsol single point, with a search for lower electronic states, in the DFT code, 7 runs (143 to 432 atoms): 16 to 35 s each on one H100.", "RPBE stresses of the perfect crystal, for its lattice, in the DFT code (3 atoms): 19 s on 16 vCPUs (AMD EPYC).", "RPBE single point, with a search for lower electronic states, in the DFT code, 7 runs (143 to 432 atoms): 16 to 32 s each on one H100.", "r²SCAN single point, with a search for lower electronic states, in the DFT code (144 atoms): 28 s on one H200.", "PBEsol single point, with a search for lower electronic states, in the DFT code (144 atoms): 20 s on one H200.", "RPBE single point, with a search for lower electronic states, in the DFT code (144 atoms): 15 s on one H200.", "r²SCAN relaxations of forms, paths and saddles in the DFT code, 7 runs (80 atoms): 74 to 506 s each on 8 vCPUs (AMD EPYC, AMD EPYC 9755).", "r²SCAN single point, with a search for lower electronic states, in the DFT code, 11 runs (80 to 81 atoms): 231 to 440 s each on 8 vCPUs (AMD EPYC, AMD EPYC 9755).", "PBEsol single point, with a search for lower electronic states, in the DFT code, 5 runs (80 to 81 atoms): 78 to 230 s each on 8 vCPUs (AMD EPYC, AMD EPYC 9755).", "RPBE single point, with a search for lower electronic states, in the DFT code, 5 runs (80 to 81 atoms): 99 to 149 s each on 8 vCPUs (AMD EPYC, AMD EPYC 9755, Intel Xeon).", "r²SCAN relaxation (80 atoms): 79 s on 8 vCPUs (AMD EPYC 9755).", "rev-vdW-DF2 stresses of the perfect crystal, for its lattice, in the DFT code (3 atoms): 36 s on 16 vCPUs (Intel Xeon).", "rev-vdW-DF2 single point, with a search for lower electronic states, in the DFT code, 2 runs (80 to 81 atoms): 112 to 173 s each on 8 vCPUs (AMD EPYC, AMD EPYC 9755).", "r²SCAN relaxation (431 atoms): 16 s on one H100.", "rev-vdW-DF2 single point, with a search for lower electronic states, in the DFT code, 2 runs (431 to 432 atoms): 25 to 34 s each on one H100."]}